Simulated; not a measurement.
{"film": "amorphous InGaZnO₄ of low density (5.53 g/cm³)", "defect": "one added F", "series": "Added F atoms in amorphous InGaZnO₄ of low density (5.53 g/cm³), from site to site", "method": "Plane-wave PAW DFT in our DFT code, at the one k-point (¼, ¼, ¼) and at the film's own fixed lattice. r²SCAN found the structures, with the middle of a smooth cutoff at 330 eV in the searches and then at 540 eV. HSE06, DD-PBE0 and HISS are single points at those structures, at 510 eV. DD-PBE0 has 1/ε∞ = 0.292 of exact exchange, by the film's calculated ε∞, and HISS is a double range-separated hybrid. An even number of electrons was relaxed without spin, and then tested for a lower magnetic state in r²SCAN, but not in the hybrids. \"HSE06, relaxed\" is no single point, but has each structure converged again in HSE06. At each charge DFT relaxed starting structures about the site. Where a first round of those gave a form of the wanted sort, with an even number of electrons, a learned potential proposed more. The lowest form of that sort was taken, which needn't be the lowest in the cell. Where hops were searched, it then settled, step by step, into any lower minimum that it reaches with its charge kept, either over less than 0.2 eV or, if that minimum is no hop away, by a way no higher than its lowest hop. The film wasn't annealed about it. Only the ion F⁻ was searched, between the film's atoms or in the place of an O that it pushes out. The first starts lay within about 3.5 Å of the chosen O, and were followed wherever they relaxed to. A hop moves the defect by over 1.5 Å, or changes which anions are bonded to each other. It keeps its charge all the way, and in r²SCAN has a barrier back of at least 0.15 eV. Ways on which the charge leaves for a band weren't aimed at, and don't count. A move of under 2.5 Å counts only if the ion both loses a metal and gains one. Changing places with an O was hardly searched. A hop may only cross the void that it's in, and leaving that can take several times as much, so the lowest doesn't show how mobile it is. A hop's barrier is r²SCAN's highest saddle over the start, with no zero-point energy or correction for images. Where it has several, those within 0.1 eV of that one were tested too, and some lower ones, as where its prefactor is large. Its rate adds the waiting time over any of them that lengthens the wait by a quarter or more in some method. An untested one may still be the slowest. A rate is along that one way, and counts no time in any minimum but the start. A hop's end may fall further. A single hop may be undone, so these aren't the activation energies of diffusion. Climbing-image nudged elastic bands (NEBs) ran towards the likeliest neighbouring minima. A saddle was sought at each hump, and any that converged was relaxed down both sides, until saddles, or NEBs with no hump, joined the two ends, or a few rounds had run. The lowest hops found are given, with each sort of end in turn. Rates are from harmonic transition-state theory with quantum modes and no thermal expansion, times Skodje and Truhlar's tunnelling factor for a parabolic barrier. A prefactor is one saddle's rate divided by exp(−barrier/kT), so it includes the zero-point energy, which the barrier leaves out. Every method's rate has r²SCAN's prefactor, in which any other mode within 15 cm⁻¹ of zero counts as 15. The modes are the whole cell's, at the lower cutoff. Structures and charges are r²SCAN's. A way that was still unjoined after a few rounds of NEBs was dropped, unless those put it under every joined hop, in which case more were run. In, Ga and Zn count as bonded to O, F or N within 2.65, 2.35 and 2.5 Å, and to Cl within 0.35 more. Two anions are bonded within 2.1 Å, or 2.3 with Cl. A metal's count of O leaves out an added O₂. Its bond to O is broken or made if it passes that length by 0.15 Å on both sides.", "film's_making": "The film is modelled by 8 cubic, periodic and stoichiometric cells of 168 atoms, with no surface and no hydrogen of their own. A learned potential cooled each from a melt, at 10 K/ps from 1,900 to 700 K, in a swollen box that it then released, which left it less dense, with wider voids. r²SCAN relaxed the cells to zero pressure, though a cube keeps a shear stress of about 1 GPa, and aged them: it put a vacancy (neutral, and +2) or a proton at each O, or a hydride beside each metal atom, relaxed, undid that and relaxed again, and kept any form that was over 0.04 eV lower with no O–O or metal–metal bond. A wider search can still find lower ones. A sputtered or ALD film isn't made so, and its structure may differ.", "known_errors": "At 14 sites of seven such defects in two compositions, r²SCAN's search was repeated with about twice the starts and paths. Two, of F and Cl in an O's place, found lower starts and hadn't ended. Of the others' 14 lowest barriers, eight stayed within 0.05 eV, and six fell, by 3 to 23%, so a lower hop is often missed. Converged again in cells four times as large, in r²SCAN at the lower cutoff, 13 barriers moved by 0.06 eV (root mean square; 4% of their mean), and one of them by about 20%. Another, which moves 26 atoms, didn't converge there. At the same structures, 94 r²SCAN barriers, none of them O₂'s, differed in VASP by 0.05 eV (root mean square; 4% of their mean), and the oxide ion's by 9%. Against the RPA at the same structures, 131 barriers of F, Cl, N₂ and the oxide ion differed by 8% in r²SCAN, 4% in HSE06, 5% in DD-PBE0 and 14% in HISS (root mean squares, over their mean of 1.3 eV). These defects' prefactors weren't tested, and nor was the harmonic approximation.", "lab_check": "We know of no measured barrier or rate that is surely this defect's, so these values are unchecked.", "cell": {"atoms": "In24 Ga24 Zn24 O96", "side_Å": 13.11, "film's_density_g/cm³": 5.53}, "site": "cell 1, site 145, an O that was chosen at random, apart from its cell's others", "charges": [{"charge": "−1", "start": {"it_is": "a fluoride ion", "its_anions": [{"atom": "F", "its_metals_(and_how_many_O_each_has)": "Zn at 2.02 Å (3 O), In at 2.31 Å (5 O)", "Bader_charge_e": -0.81}]}, "search": "21 relaxations at neighbouring places, 26 NEBs and 15 saddles, some of which may be the same", "hops": [{"hop": "F moves to another place", "its_move_Å": 2.58, "its_metals": {"kept": "In", "lost": "Zn", "gained": "In"}, "saddles_on_the_way": 1, "film's_change": {"furthest_move": "F by 2.58 Å", "move_over_0.5_Å": "1 F, 6 O and 1 In", "bonds_broken": "2 In–O and 2 Zn–O", "bonds_made": "2 In–O, 3 Ga–O and 2 Zn–O"}, "saddle": {"its_unstable_mode_moves_most": "O", "its_anions": [{"atom": "F", "its_metals_(and_how_many_O_each_has)": "Zn at 1.96 Å (3 O), In at 2.19 Å (4 O)", "Bader_charge_e": -0.79}], "moving_O's_metals": "Ga at 1.74 Å (4 O), In at 2.02 Å (4 O)", "atoms_within_3.5_Å_of_the_moving_O_xyz": "O 0.00 0.00 0.00; Ga 1.60 -0.36 -0.58; In -1.13 1.24 1.13; F -2.59 0.51 -0.34; O 2.31 -1.74 0.44; O 0.35 2.77 0.96; O 1.61 -0.90 -2.33; O 2.83 1.06 -0.65; O -2.05 -0.23 2.34; Zn 0.03 -0.23 -3.22; Zn -2.14 1.59 -1.91; Zn 1.57 -1.68 2.43", "imaginary_wavenumber_cm⁻¹": 126}, "end": {"it_is": "a fluoride ion", "its_anions": [{"atom": "F", "its_metals_(and_how_many_O_each_has)": "In at 2.18 Å (5 O), In at 2.25 Å (5 O)", "Bader_charge_e": -0.79}]}, "end_over_the_start_eV": {"r²SCAN": 1.55, "HSE06": 1.65, "DD-PBE0": 1.71, "HISS": 1.94, "HSE06, relaxed": 1.66}, "barrier_eV": {"r²SCAN": 1.71, "HSE06": 1.72, "DD-PBE0": 1.73, "HISS": 1.82, "HSE06, relaxed": 1.72}, "barrier's_range_across_methods": {"eV": 0.11, "percent_of_their_mean": 6}, "zero-point_change_eV": -0.01, "rates": {"100 °C": {"prefactor_THz": 2.5, "log10_of_the_rate_per_second": {"r²SCAN": -10.7, "HSE06": -10.8, "DD-PBE0": -11.0, "HISS": -12.2, "HSE06, relaxed": -10.9}, "range_in_decades": 1.5}, "250 °C": {"prefactor_THz": 2.5, "log10_of_the_rate_per_second": {"r²SCAN": -4.1, "HSE06": -4.1, "DD-PBE0": -4.3, "HISS": -5.1, "HSE06, relaxed": -4.2}, "range_in_decades": 1.0}, "400 °C": {"prefactor_THz": 2.5, "log10_of_the_rate_per_second": {"r²SCAN": -0.4, "HSE06": -0.5, "DD-PBE0": -0.6, "HISS": -1.2, "HSE06, relaxed": -0.5}, "range_in_decades": 0.8}}, "notes": ["In DD-PBE0 and HISS there is little or no barrier back, so the end wouldn't last."]}, {"hop": "F changes places with an O", "its_move_Å": 3.84, "its_metals": {"kept": "In", "lost": "Zn", "gained": "InZn"}, "saddles_on_the_way": 2, "film's_change": {"furthest_move": "F by 3.84 Å", "move_over_0.5_Å": "1 F and 2 O", "bonds_broken": "1 In–O and 2 Zn–O", "bonds_made": "1 Ga–O and 3 Zn–O"}, "saddle": {"its_unstable_mode_moves_most": "O", "its_anions": [{"atom": "F", "its_metals_(and_how_many_O_each_has)": "In at 2.05 Å (4 O), In at 2.44 Å (4 O)", "Bader_charge_e": -0.77}], "moving_O's_metals": "Zn at 1.89 Å (4 O), In at 2.03 Å (4 O)", "atoms_within_3.5_Å_of_the_moving_O_xyz": "O 0.00 0.00 0.00; Zn 0.18 0.34 1.85; In 0.15 1.57 -1.27; F -1.76 0.28 -2.05; Zn 2.47 -1.21 0.20; In -2.66 0.84 -0.30; O 1.77 -0.90 2.03; O 0.07 2.29 1.83; O -1.54 2.73 -0.81; O 0.80 0.88 -3.16; O -1.03 -0.31 3.32", "imaginary_wavenumber_cm⁻¹": 190}, "end": {"it_is": "a fluoride ion", "its_anions": [{"atom": "F", "its_metals_(and_how_many_O_each_has)": "Zn at 2.09 Å (3 O), In at 2.13 Å (4 O), In at 2.58 Å (4 O)", "Bader_charge_e": -0.78}]}, "end_over_the_start_eV": {"r²SCAN": 0.24, "HSE06": 0.22, "DD-PBE0": 0.23, "HISS": 0.24, "HSE06, relaxed": 0.21}, "barrier_eV": {"r²SCAN": 1.91, "HSE06": 1.98, "DD-PBE0": 2.04, "HISS": 2.24, "HSE06, relaxed": 1.97}, "barrier's_range_across_methods": {"eV": 0.33, "percent_of_their_mean": 16}, "zero-point_change_eV": -0.05, "rates": {"100 °C": {"prefactor_THz": 37.0, "log10_of_the_rate_per_second": {"r²SCAN": -12.2, "HSE06": -13.2, "DD-PBE0": -14.0, "HISS": -16.7, "HSE06, relaxed": -13.1}, "range_in_decades": 4.5}, "250 °C": {"prefactor_THz": 30.0, "log10_of_the_rate_per_second": {"r²SCAN": -4.9, "HSE06": -5.6, "DD-PBE0": -6.2, "HISS": -8.1, "HSE06, relaxed": -5.5}, "range_in_decades": 3.2}, "400 °C": {"prefactor_THz": 28.0, "log10_of_the_rate_per_second": {"r²SCAN": -0.9, "HSE06": -1.4, "DD-PBE0": -1.8, "HISS": -3.3, "HSE06, relaxed": -1.3}, "range_in_decades": 2.5}}}], "barriers_of_the_other_hops_that_were_found,_in_r²SCAN_at_the_lower_cutoff_eV": [1.94, 2.14, 2.23]}], "note_on_the_runs": "A run of rough relaxations has up to four, with the time of all and the steps of the longest.", "run_times": ["rough r²SCAN relaxations of a search, in our DFT code, 6 runs (169 atoms): 593 to 1,049 s each on 4 vCPUs (AMD EPYC, Intel Xeon).", "rough r²SCAN bands, with their saddles and descents, in our DFT code, 26 runs (169 atoms): 299 to 7,847 s each on 4 vCPUs (AMD EPYC, Intel Xeon).", "r²SCAN saddle search and single point, in our DFT code, 2 runs (169 atoms): 279 to 290 s each on 8 vCPUs (AMD EPYC, Intel Xeon).", "single points in HSE06, DD-PBE0, HISS, with the search for lower states, in our DFT code, 4 runs (169 atoms): 46 to 64 s each on one H100.", "HSE06 saddle search and single point, in our DFT code, 2 runs (169 atoms): 39 to 50 s each on one H100.", "r²SCAN relaxation and single point, in our DFT code, 2 runs (169 atoms): 221 to 262 s each on 8 vCPUs (AMD EPYC, Intel Xeon).", "HSE06 relaxation and single point, in our DFT code, 2 runs (169 atoms): 25 to 39 s each on one H100.", "the whole cell's rough r²SCAN force constants, by finite differences, in our DFT code, 3 runs (169 atoms): 224 to 229 s each on one H100."]}